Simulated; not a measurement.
{"material": "P4/nmm BiOF(001) on R-3m NaHF₂(01-12)", "family": "junctions of semiconductors and insulators", "design": {"substrate": "NaHF2", "film": "BiOF", "fit": 1}, "method": "One abrupt interface between two stoichiometric slabs in vacuum, at 0 K, with the film strained to the substrate. Indices are on the axes of each space group's standard setting. Each crystal was relaxed beforehand in r²SCAN+rVV10 in VASP. The learned potential PET-MAD ranked its faces and endings, and with D3 chose the arrangement, and but for magnetic metals and some other magnets set the film's thinning and inner displacements and each slab's far face, which DFT holds as they are. r²SCAN+rVV10 in our DFT code (PAW, 480 eV, dipole correction) relaxed up to 6 Å on each side of the interface, and the same atoms of each slab alone, for up to three pairs of endings. The values are those of the pair with the highest work of separation less the cost of its two cuts, which is the potential's less what the bare slabs gain in DFT. Band edges are those of the unstrained bulk crystals in HSE06, plus any spin–orbit shift, lined up by the atoms' potentials in each slab's middle, and followed to the interface along any field there. The spin–orbit shifts of BiOF are HSE06's own, on that build. They're how far the whole zone's edges move, against the mean potential, when the coupling is turned on.", "check_against_measurements": {"summary": "The valence offsets were compared with published measurements on 103 pairs, whatever face was measured, and the conduction offsets on 40, many of them derived from measured gaps. They were 0.91 and 0.93 eV off (root mean square). Half of the valence offsets were within 0.38 eV, but 19 missed by over 1 eV, and the worst by 3.9 eV. Sorted afterwards, those with a face that is said to be made neutral by a partly filled plane, or with a warning of a field, did no better than predicting no change, and those with a gap of over 6 eV were about 1.2 eV off. The work and the dipole are unchecked. About a fifth of the library was added after this comparison: most of its magnets, ordered alloys and semimetals, every crystal of over 24 atoms, and those with Pr, Nd or a noble gas.", "properties": {"valence offset": {"bar": "missed, with a mean error in a change of 0.92 eV, against a bar of 0.35 and 1.76 for predicting no change", "least_change_taken_as_resolved": "0.95 eV"}, "conduction offset": {"bar": "missed, with a mean error in a change of 0.70 eV, against a bar of 0.35 and 1.42 for predicting no change", "least_change_taken_as_resolved": "0.95 eV"}}}, "known_limit": "Our DFT code often warns that a k-mesh, which is shifted off Γ, lacks the crystal's symmetry. For 107 bulk crystals with that warning, the HSE06 gaps were within 0.1 eV of VASP's. Its effect on the slabs is untested.", "warnings": ["Nothing tests how far the two crystals would react in time, or whether this interface could be grown. Other faces, endings or oxygen contents can give very different values."], "caution": "Some of these results are doubtful; see the notes after them.", "substrate": {"formula": "NaHF2", "space_group": "R-3m", "lattice_lengths_A": [3.359, 3.359, 13.72], "face": "(01-12)", "cells_in_the_ending": 1, "outer_planes_before_relaxing": "F, NaH at 0.4 Å, F at 0.9 Å, F at 2.7 Å", "on_the_relaxed_bare_face": "each element's outermost atom lies at a depth of 0.0 Å for F, 0.4 Å for H and 0.5 Å for Na", "hse06_gap_eV": 9.4, "r2scan_rvv10_gap_without_spin_orbit_coupling_eV": 7.84, "spin_orbit_coupling_included": false, "bare_ionisation_energy_eV": 9.84, "bare_electron_affinity_eV": 0.44}, "film": {"formula": "BiOF", "space_group": "P4/nmm", "lattice_lengths_A": [3.729, 3.729, 6.179], "face": "(001)", "cells_in_the_ending": 1, "outer_planes_before_relaxing": "F, Bi at 0.8 Å, O₂ at 2.1 Å", "on_the_relaxed_bare_face": "each element's outermost atom lies at a depth of 0.0 Å for F, 0.8 Å for Bi and 2.1 Å for O", "note": "The lattice lengths are the unstrained crystal's, and the bare levels the strained film's.", "hse06_gap_eV": 4.09, "r2scan_rvv10_gap_without_spin_orbit_coupling_eV": 3.78, "spin_orbit_coupling_included": true, "bare_ionisation_energy_eV": 7.51, "bare_electron_affinity_eV": 3.42}, "fit": "6 cells of BiOF(001) on 5 of NaHF₂(01-12), with [120] along [4-3-11], in 83.4 Å² and 248 atoms; the film is strained by +0.7% and −0.7% in the plane and +0.3% along its normal", "values": {"valence_offset_eV": 2.37, "conduction_offset_eV": -2.94, "work_of_separation_J_per_m2": 0.34, "shortest_distance_across_A": 2.31, "interface_dipole_eV": 0.04, "alignment": "straddling (type I), with the lower conduction edge in BiOF and the higher valence edge in BiOF"}, "standard_errors": {}, "definitions": {"valence_offset_eV": "The film's valence edge less the substrate's.", "conduction_offset_eV": "The film's conduction edge less the substrate's.", "work_of_separation_J_per_m2": "The energy to part the interface into two relaxed slabs, with the film still strained.", "shortest_distance_across_A": "The shortest distance between an atom of the substrate and one of the film.", "interface_dipole_eV": "How far joining raises the film's levels against the substrate's, from where a common vacuum level puts them."}, "search": ["the learned potential PET-MAD, with D3's dispersion, relaxed 32 placings, and has a work of separation of 0.40 J/m² for this one", "NaHF₂ ends, before relaxing and in one cell of its face, in F, NaH at 0.4 Å, F at 0.9 Å, F at 2.7 Å", "BiOF ends, before relaxing and in one cell of its face, in F, Bi at 0.8 Å, O₂ at 2.1 Å"], "other_endings": [], "bonding": "shortest distance across 2.31 Å (F–Na, the film's atom first); contacts within 1.17 times their covalent radii and 0.7 Å of both atoms' shortest: F–Na 4.8 per nm² at 2.31–2.44 Å, Bi–Na 1.2 per nm² at 3.57 Å", "structure": {"cell_A": [[-6.718, 4.968, 0.0], [-3.359, -9.935, 0.0], [0.0, 0.0, 50.4]], "symbols": "F Na H F F Na H F F Na H F F Na H F F Na H F F Na H F F Na H F F Na H F F Na H F F Na H F F Na H F F Na H F F Na H F F Na H F F Na H F F Na H F F Na H F F Na H F F Na H F F Na H F F Na H F F Na H F F Na H F F Na H F F Na H F F Na H F F Na H F F Na H F F Na H F F Na H F F Na H F F Na H F F Na H F F Na H F F Na H F F Bi O O Bi F F Bi O O Bi F F Bi O O Bi F F Bi O O Bi F F Bi O O Bi F F Bi O O Bi F F Bi O O Bi F F Bi O O Bi F F Bi O O Bi F F Bi O O Bi F F Bi O O Bi F F Bi O O Bi F F Bi O O Bi F F Bi O O Bi F F Bi O O Bi F F Bi O O Bi F F Bi O O Bi F F Bi O O Bi F", "substrate_atoms": 140, "positions_from_the_learned_potential_A": [[-5.04, -3.38, 7.39], [-3.36, -2.01, 7.83], [-5.04, -4.41, 7.75], [-5.04, -0.55, 8.16], [-3.36, -2.19, 10.07], [-5.04, -0.74, 10.47], [-3.36, -3.23, 10.51], [-3.36, -4.27, 10.94], [-5.04, -1.01, 12.75], [-3.36, -4.54, 13.2], [-5.04, -2.06, 13.2], [-5.04, -3.1, 13.64], [-3.36, -4.85, 15.43], [-5.04, -3.41, 15.87], [-3.36, -0.92, 15.87], [-6.72, -1.97, 16.32], [-5.04, -3.71, 18.11], [-3.36, -2.27, 18.55], [-5.04, -4.76, 18.55], [-5.04, -0.83, 19.0], [-3.35, -2.48, 20.82], [-5.05, -1.05, 21.25], [-3.36, -3.55, 21.14], [-6.67, -4.6, 21.74], [-5.07, -1.27, 23.51], [-6.59, -4.75, 24.0], [-4.93, -2.33, 23.95], [-4.83, -3.33, 24.38], [-5.04, 1.58, 7.39], [-6.72, -6.98, 7.83], [-5.04, 0.56, 7.75], [-8.4, -5.52, 8.16], [-6.72, -7.16, 10.07], [-8.4, -5.71, 10.47], [-3.36, 1.74, 10.51], [-3.36, 0.69, 10.94], [-8.4, -5.98, 12.75], [-3.36, 0.42, 13.2], [-5.04, 2.91, 13.2], [-5.04, 1.86, 13.64], [-3.36, 0.12, 15.43], [-5.04, 1.56, 15.87], [-6.72, -5.89, 15.87], [-6.72, 3.0, 16.32], [-5.04, 1.26, 18.11], [-6.72, -7.24, 18.55], [-5.04, 0.21, 18.55], [-8.4, -5.8, 19.0], [-3.37, 2.44, 20.8], [-8.38, -6.04, 21.28], [-3.38, 1.41, 21.27], [-6.74, 0.35, 21.69], [-8.27, -6.27, 23.55], [-6.79, 0.02, 23.96], [-5.13, 2.67, 24.04], [-5.31, 1.66, 24.52], [-1.68, -3.38, 7.39], [-6.72, 2.96, 7.83], [-1.68, -4.41, 7.75], [-1.68, -0.55, 8.16], [-6.72, 2.78, 10.07], [-1.68, -0.74, 10.47], [-6.72, 1.74, 10.51], [-6.72, 0.69, 10.94], [-1.68, -1.01, 12.75], [-6.72, 0.42, 13.2], [-1.68, -2.06, 13.2], [-1.68, -3.1, 13.64], [-6.72, 0.12, 15.43], [-1.68, -3.41, 15.87], [-6.72, 4.04, 15.87], [-3.36, -1.97, 16.32], [-1.68, -3.71, 18.11], [-6.72, 2.7, 18.55], [-1.68, -4.76, 18.55], [-1.68, -0.83, 19.0], [-6.73, 2.46, 20.86], [-1.68, -1.05, 21.36], [-6.74, 1.41, 21.28], [-3.37, -4.63, 21.49], [-1.75, -1.2, 23.78], [-3.32, -4.74, 23.68], [-1.69, -2.34, 23.98], [-1.62, -3.44, 24.09], [-5.04, -8.35, 7.39], [-3.36, -6.98, 7.83], [-1.68, 0.56, 7.75], [-5.04, -5.52, 8.16], [-3.36, -7.16, 10.07], [-5.04, -5.71, 10.47], [-3.36, -8.19, 10.51], [-3.36, -9.24, 10.94], [-5.04, -5.98, 12.75], [-3.36, -9.51, 13.2], [-5.04, -7.03, 13.2], [-5.04, -8.07, 13.64], [-3.36, -9.81, 15.43], [-5.04, -8.37, 15.87], [-3.36, -5.89, 15.87], [-6.72, -6.94, 16.32], [-5.04, -8.68, 18.11], [-3.36, -7.24, 18.55], [-1.68, 0.21, 18.55], [-5.04, -5.8, 19.0], [-3.36, -7.53, 20.81], [-5.05, -6.1, 21.28], [-3.35, -8.55, 21.29], [-3.39, 0.38, 21.74], [-4.95, -6.23, 23.61], [-3.54, 0.27, 24.01], [-5.03, -7.36, 23.98], [-5.14, -8.4, 24.26], [-8.4, -3.38, 7.39], [-6.72, -2.01, 7.83], [-8.4, -4.41, 7.75], [-8.4, -0.55, 8.16], [-6.72, -2.19, 10.07], [-8.4, -0.74, 10.47], [-6.72, -3.23, 10.51], [-6.72, -4.27, 10.94], [-8.4, -1.01, 12.75], [-6.72, -4.54, 13.2], [-8.4, -2.06, 13.2], [-8.4, -3.1, 13.64], [-6.72, -4.85, 15.43], [-8.4, -3.41, 15.87], [-6.72, -0.92, 15.87], [-3.36, -6.94, 16.32], [-8.4, -3.71, 18.11], [-6.72, -2.27, 18.55], [-8.4, -4.76, 18.55], [-8.4, -0.83, 19.0], [-6.7, -2.54, 20.81], [-8.39, -1.12, 21.21], [-6.68, -3.57, 21.27], [-3.33, -9.58, 21.78], [-8.51, -1.38, 23.47], [-10.02, -4.84, 24.03], [-8.44, -2.36, 23.96], [-8.33, -3.41, 24.44], [-1.85, -0.24, 43.01], [-3.98, -7.7, 42.18], [-3.27, -9.35, 40.87], [-2.43, 1.42, 40.88], [-1.55, -0.23, 39.59], [-4.21, -7.71, 38.71], [-1.61, -0.25, 36.84], [-4.12, -7.69, 35.99], [-3.29, -9.35, 34.68], [-2.45, 1.41, 34.69], [-1.61, -0.24, 33.39], [-4.12, -7.7, 32.53], [-1.58, -0.05, 30.67], [-4.22, -7.75, 29.79], [-3.29, -9.31, 28.54], [-2.49, 1.39, 28.49], [-1.71, -0.34, 27.19], [-3.8, -7.52, 26.4], [-3.53, -5.21, 43.01], [-2.3, -2.73, 42.18], [-1.59, -4.38, 40.87], [-4.11, -3.55, 40.88], [-3.23, -5.2, 39.59], [-2.53, -2.74, 38.71], [-3.29, -5.22, 36.84], [-2.44, -2.73, 35.99], [-1.61, -4.38, 34.68], [-4.13, -3.56, 34.69], [-3.29, -5.21, 33.39], [-2.44, -2.73, 32.53], [-3.22, -5.06, 30.65], [-2.51, -2.8, 29.8], [-1.6, -4.36, 28.46], [-4.14, -3.61, 28.48], [-3.3, -5.3, 27.22], [-2.46, -2.49, 26.49], [-5.21, -1.9, 43.01], [-3.98, 0.58, 42.18], [-3.27, -1.07, 40.87], [-5.79, -0.24, 40.88], [-4.91, -1.89, 39.59], [-4.21, 0.57, 38.71], [-4.97, -1.9, 36.84], [-4.12, 0.59, 35.99], [-3.29, -1.07, 34.68], [-5.8, -0.24, 34.69], [-4.97, -1.9, 33.39], [-4.12, 0.58, 32.53], [-5.01, -2.1, 30.65], [-4.18, 0.65, 29.78], [-3.34, -1.1, 28.56], [-5.82, -0.23, 28.42], [-4.93, -1.88, 27.18], [-3.93, 0.13, 26.27], [-6.89, 1.42, 43.01], [-5.66, 3.89, 42.18], [-4.95, 2.24, 40.87], [-0.75, -1.89, 40.88], [-6.59, 1.43, 39.59], [-5.89, 3.88, 38.71], [-6.65, 1.41, 36.84], [-5.8, 3.9, 35.99], [-4.97, 2.24, 34.68], [-0.77, -1.9, 34.69], [-6.65, 1.41, 33.39], [-5.8, 3.89, 32.53], [-6.58, 1.43, 30.64], [-5.85, 3.88, 29.77], [-5.01, 2.24, 28.44], [-0.79, -1.87, 28.53], [-6.73, 1.39, 27.16], [-5.96, 4.32, 26.22], [-6.89, -6.86, 43.01], [-5.66, -4.39, 42.18], [-4.95, -6.04, 40.87], [-7.47, -5.2, 40.88], [-6.59, -6.85, 39.59], [-5.89, -4.4, 38.71], [-6.65, -6.87, 36.84], [-5.8, -4.38, 35.99], [-4.97, -6.04, 34.68], [-7.48, -5.21, 34.69], [-6.65, -6.87, 33.39], [-5.8, -4.39, 32.53], [-6.66, -7.03, 30.64], [-5.86, -4.32, 29.78], [-5.01, -6.07, 28.41], [-7.53, -5.27, 28.48], [-6.67, -6.84, 27.18], [-6.2, -4.74, 26.25], [-8.57, -3.55, 43.01], [-7.34, -1.07, 42.18], [-6.63, -2.73, 40.87], [-2.43, -6.86, 40.88], [-8.27, -3.54, 39.59], [-7.57, -1.09, 38.71], [-8.33, -3.56, 36.84], [-7.48, -1.07, 35.99], [-6.64, -2.73, 34.68], [-2.45, -6.87, 34.69], [-8.32, -3.56, 33.39], [-7.48, -1.07, 32.53], [-8.14, -3.48, 30.66], [-7.48, -1.1, 29.77], [-6.64, -2.73, 28.48], [-2.45, -6.8, 28.54], [-8.43, -3.62, 27.13], [-7.33, -0.7, 26.17]], "relaxed_positions_A": [[-5.04, -3.38, 7.39], [-3.36, -2.01, 7.83], [-5.04, -4.41, 7.75], [-5.04, -0.55, 8.16], [-3.36, -2.19, 10.07], [-5.04, -0.74, 10.47], [-3.36, -3.23, 10.51], [-3.36, -4.27, 10.94], [-5.04, -1.01, 12.75], [-3.36, -4.54, 13.2], [-5.04, -2.06, 13.2], [-5.04, -3.1, 13.64], [-3.36, -4.85, 15.43], [-5.04, -3.41, 15.87], [-3.36, -0.92, 15.87], [-6.72, -1.97, 16.32], [-5.04, -3.71, 18.11], [-3.36, -2.27, 18.55], [-5.04, -4.76, 18.55], [-5.04, -0.83, 19.0], [-3.35, -2.49, 20.82], [-5.05, -1.07, 21.24], [-3.36, -3.56, 21.15], [-6.67, -4.61, 21.74], [-5.06, -1.29, 23.5], [-6.59, -4.78, 24.01], [-4.92, -2.36, 23.93], [-4.83, -3.36, 24.36], [-5.04, 1.58, 7.39], [-6.72, -6.98, 7.83], [-5.04, 0.56, 7.75], [-8.4, -5.52, 8.16], [-6.72, -7.16, 10.07], [-8.4, -5.71, 10.47], [-3.36, 1.74, 10.51], [-3.36, 0.69, 10.94], [-8.4, -5.98, 12.75], [-3.36, 0.42, 13.2], [-5.04, 2.91, 13.2], [-5.04, 1.86, 13.64], [-3.36, 0.12, 15.43], [-5.04, 1.56, 15.87], [-6.72, -5.89, 15.87], [-6.72, 3.0, 16.32], [-5.04, 1.26, 18.11], [-6.72, -7.24, 18.55], [-5.04, 0.21, 18.55], [-8.4, -5.8, 19.0], [-3.37, 2.43, 20.8], [-8.38, -6.05, 21.28], [-3.38, 1.39, 21.26], [-6.75, 0.33, 21.68], [-8.27, -6.29, 23.54], [-6.79, -0.02, 23.95], [-5.13, 2.63, 24.0], [-5.32, 1.62, 24.47], [-1.68, -3.38, 7.39], [-6.72, 2.96, 7.83], [-1.68, -4.41, 7.75], [-1.68, -0.55, 8.16], [-6.72, 2.78, 10.07], [-1.68, -0.74, 10.47], [-6.72, 1.74, 10.51], [-6.72, 0.69, 10.94], [-1.68, -1.01, 12.75], [-6.72, 0.42, 13.2], [-1.68, -2.06, 13.2], [-1.68, -3.1, 13.64], [-6.72, 0.12, 15.43], [-1.68, -3.41, 15.87], [-6.72, 4.04, 15.87], [-3.36, -1.97, 16.32], [-1.68, -3.71, 18.11], [-6.72, 2.7, 18.55], [-1.68, -4.76, 18.55], [-1.68, -0.83, 19.0], [-6.73, 2.45, 20.85], [-1.68, -1.07, 21.36], [-6.75, 1.39, 21.27], [-3.37, -4.65, 21.51], [-1.74, -1.25, 23.76], [-3.32, -4.8, 23.7], [-1.7, -2.4, 23.99], [-1.63, -3.49, 24.13], [-5.04, -8.35, 7.39], [-3.36, -6.98, 7.83], [-1.68, 0.56, 7.75], [-5.04, -5.52, 8.16], [-3.36, -7.16, 10.07], [-5.04, -5.71, 10.47], [-3.36, -8.19, 10.51], [-3.36, -9.24, 10.94], [-5.04, -5.98, 12.75], [-3.36, -9.51, 13.2], [-5.04, -7.03, 13.2], [-5.04, -8.07, 13.64], [-3.36, -9.81, 15.43], [-5.04, -8.37, 15.87], [-3.36, -5.89, 15.87], [-6.72, -6.94, 16.32], [-5.04, -8.68, 18.11], [-3.36, -7.24, 18.55], [-1.68, 0.21, 18.55], [-5.04, -5.8, 19.0], [-3.37, -7.55, 20.8], [-5.05, -6.11, 21.28], [-3.35, -8.57, 21.29], [-3.39, 0.36, 21.73], [-4.97, -6.27, 23.59], [-3.52, 0.23, 24.0], [-5.02, -7.42, 23.95], [-5.1, -8.45, 24.24], [-8.4, -3.38, 7.39], [-6.72, -2.01, 7.83], [-8.4, -4.41, 7.75], [-8.4, -0.55, 8.16], [-6.72, -2.19, 10.07], [-8.4, -0.74, 10.47], [-6.72, -3.23, 10.51], [-6.72, -4.27, 10.94], [-8.4, -1.01, 12.75], [-6.72, -4.54, 13.2], [-8.4, -2.06, 13.2], [-8.4, -3.1, 13.64], [-6.72, -4.85, 15.43], [-8.4, -3.41, 15.87], [-6.72, -0.92, 15.87], [-3.36, -6.94, 16.32], [-8.4, -3.71, 18.11], [-6.72, -2.27, 18.55], [-8.4, -4.76, 18.55], [-8.4, -0.83, 19.0], [-6.69, -2.54, 20.8], [-8.39, -1.13, 21.2], [-6.68, -3.59, 21.26], [-3.33, -9.59, 21.78], [-8.49, -1.41, 23.44], [-10.01, -4.89, 24.04], [-8.43, -2.4, 23.94], [-8.34, -3.44, 24.44], [-1.87, -0.23, 43.0], [-3.99, -7.69, 42.17], [-3.29, -9.34, 40.86], [-2.44, 1.43, 40.87], [-1.57, -0.22, 39.58], [-4.23, -7.7, 38.7], [-1.63, -0.24, 36.83], [-4.14, -7.68, 35.98], [-3.3, -9.34, 34.67], [-2.46, 1.42, 34.68], [-1.62, -0.23, 33.38], [-4.14, -7.69, 32.52], [-1.61, -0.09, 30.66], [-4.19, -7.74, 29.79], [-3.29, -9.31, 28.54], [-2.49, 1.41, 28.5], [-1.7, -0.31, 27.2], [-3.86, -7.54, 26.45], [-3.55, -5.2, 43.0], [-2.31, -2.72, 42.17], [-1.61, -4.37, 40.86], [-4.12, -3.54, 40.87], [-3.25, -5.19, 39.58], [-2.55, -2.74, 38.7], [-3.31, -5.21, 36.83], [-2.46, -2.72, 35.98], [-1.62, -4.38, 34.67], [-4.14, -3.55, 34.68], [-3.3, -5.2, 33.38], [-2.46, -2.72, 32.52], [-3.25, -5.07, 30.64], [-2.49, -2.79, 29.79], [-1.61, -4.36, 28.45], [-4.15, -3.6, 28.48], [-3.31, -5.28, 27.23], [-2.5, -2.46, 26.49], [-5.23, -1.89, 43.0], [-3.99, 0.59, 42.17], [-3.29, -1.06, 40.86], [-5.8, -0.23, 40.87], [-4.93, -1.88, 39.58], [-4.23, 0.58, 38.7], [-4.99, -1.89, 36.83], [-4.14, 0.6, 35.98], [-3.3, -1.06, 34.67], [-5.82, -0.23, 34.68], [-4.98, -1.89, 33.38], [-4.14, 0.59, 32.52], [-5.02, -2.04, 30.64], [-4.17, 0.64, 29.78], [-3.34, -1.09, 28.55], [-5.82, -0.23, 28.43], [-4.92, -1.87, 27.18], [-3.94, 0.16, 26.28], [-6.91, 1.42, 43.0], [-5.67, 3.9, 42.17], [-4.97, 2.25, 40.86], [-0.76, -1.88, 40.87], [-6.6, 1.43, 39.58], [-5.9, 3.89, 38.7], [-6.66, 1.42, 36.83], [-5.82, 3.91, 35.98], [-4.98, 2.25, 34.67], [-0.78, -1.89, 34.68], [-6.66, 1.42, 33.38], [-5.82, 3.9, 32.52], [-6.63, 1.46, 30.63], [-5.85, 3.87, 29.77], [-5.01, 2.24, 28.43], [-0.8, -1.87, 28.52], [-6.73, 1.38, 27.16], [-5.93, 4.29, 26.24], [-6.91, -6.85, 43.0], [-5.67, -4.38, 42.17], [-4.97, -6.03, 40.86], [-7.48, -5.19, 40.87], [-6.6, -6.84, 39.58], [-5.9, -4.39, 38.7], [-6.66, -6.86, 36.83], [-5.82, -4.37, 35.98], [-4.98, -6.03, 34.67], [-7.5, -5.2, 34.68], [-6.66, -6.86, 33.38], [-5.82, -4.38, 32.52], [-6.67, -6.99, 30.63], [-5.86, -4.33, 29.77], [-5.01, -6.05, 28.44], [-7.53, -5.25, 28.48], [-6.66, -6.83, 27.2], [-6.16, -4.71, 26.27], [-8.59, -3.54, 43.0], [-7.35, -1.07, 42.17], [-6.65, -2.72, 40.86], [-2.44, -6.85, 40.87], [-8.28, -3.53, 39.58], [-7.58, -1.08, 38.7], [-8.34, -3.55, 36.83], [-7.5, -1.06, 35.98], [-6.66, -2.72, 34.67], [-2.46, -6.86, 34.68], [-8.34, -3.55, 33.38], [-7.5, -1.06, 32.52], [-8.2, -3.46, 30.63], [-7.48, -1.1, 29.77], [-6.64, -2.72, 28.48], [-2.45, -6.79, 28.53], [-8.43, -3.6, 27.14], [-7.32, -0.75, 26.18]], "largest_force_eV_per_A": 0.131}, "notes_on_the_results": {"warnings": ["The comparison with measurements had no search of the whole zone, and took every spin–orbit shift from r²SCAN, so it doesn't test how the edges of BiOF are found here."]}, "run_times": ["structure search with the learned potential PET-MAD and D3 (248 atoms): 1,492 s on 16 vCPUs (AMD EPYC).", "r²SCAN+rVV10 potentials and edges of a bulk crystal in our DFT code, 2 runs (4 to 6 atoms): 4 s each on 16 vCPUs (AMD EPYC).", "HSE06 band edges of a bulk crystal in our DFT code, 2 runs (4 to 6 atoms): 6 to 9 s each on 16 vCPUs (AMD EPYC, Intel Xeon).", "r²SCAN+rVV10 relaxation of a slab in our DFT code, 3 runs (108 to 248 atoms): 74 to 922 s each on 16 vCPUs (AMD EPYC, Intel Xeon).", "r²SCAN+rVV10 single point of a slab in our DFT code, 3 runs (108 to 248 atoms): 96 to 218 s each on 16 vCPUs (AMD EPYC, Intel Xeon).", "HSE06 band edges of NaHF₂, at listed points and over the zone, in our DFT code (4 atoms): 10 s on 16 vCPUs (Intel Xeon).", "HSE06 band edges of BiOF, at listed points and over the zone, in our DFT code (6 atoms): 12 s on 16 vCPUs (AMD EPYC).", "HSE06 band edges of BiOF over the zone, without and with spin–orbit coupling, each started from r²SCAN, in our DFT code (6 atoms): 38 s on 16 vCPUs (Intel Xeon)."]}